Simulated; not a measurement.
{"material": "F-43m ZnS(110) on I-42d MgSiAs₂(100)", "family": "junctions of semiconductors and insulators", "design": {"substrate": "MgSiAs2", "film": "ZnS", "fit": 1}, "method": "One abrupt interface between two stoichiometric slabs in vacuum, at 0 K, with the film strained to the substrate. Indices are on the axes of each space group's standard setting. Each crystal was relaxed beforehand in r²SCAN+rVV10 in VASP. The learned potential PET-MAD ranked its faces and endings, and with D3 chose the arrangement, and but for magnetic metals and some other magnets set the film's thinning and inner displacements and each slab's far face, which DFT holds as they are. r²SCAN+rVV10 in our DFT code (PAW, 480 eV, dipole correction) relaxed up to 6 Å on each side of the interface, and the same atoms of each slab alone, for up to three pairs of endings. The values are those of the pair with the highest work of separation less the cost of its two cuts, which is the potential's less what the bare slabs gain in DFT. Band edges are those of the unstrained bulk crystals in HSE06, plus any spin–orbit shift from r²SCAN in VASP, lined up by the atoms' potentials in each slab's middle, and followed to the interface along any field there.", "check_against_measurements": {"summary": "The valence offsets were compared with published measurements on 103 pairs, whatever face was measured, and the conduction offsets on 40, many of them derived from measured gaps. They were 0.91 and 0.93 eV off (root mean square). Half of the valence offsets were within 0.38 eV, but 19 missed by over 1 eV, and the worst by 3.9 eV. Sorted afterwards, those with a face that is said to be made neutral by a partly filled plane, or with a warning of a field, did no better than predicting no change, and those with a gap of over 6 eV were about 1.2 eV off. The work and the dipole are unchecked. About a fifth of the library was added after this comparison: most of its magnets, ordered alloys and semimetals, every crystal of over 24 atoms, and those with Pr, Nd or a noble gas.", "properties": {"valence offset": {"bar": "missed, with a mean error in a change of 0.92 eV, against a bar of 0.35 and 1.76 for predicting no change", "least_change_taken_as_resolved": "0.95 eV"}, "conduction offset": {"bar": "missed, with a mean error in a change of 0.70 eV, against a bar of 0.35 and 1.42 for predicting no change", "least_change_taken_as_resolved": "0.95 eV"}}}, "warnings": ["Nothing tests how far the two crystals would react in time, or whether this interface could be grown. Other faces, endings or oxygen contents can give very different values."], "caution": "Some of these results are doubtful; see the notes after them.", "substrate": {"formula": "MgSiAs2", "space_group": "I-42d", "lattice_lengths_A": [5.901, 5.901, 10.67], "face": "(100)", "cells_in_the_ending": 1, "outer_planes_before_relaxing": "As₂, Mg₂Si₂ at 1.5 Å, As₃ at 2.9 Å (the cut goes through a plane of As₄, and leaves it partly filled, with As₂)", "on_the_relaxed_bare_face": "each element's outermost atom lies at a depth of 0.0 Å for As, 1.3 Å for Mg and 1.4 Å for Si", "hse06_gap_eV": 1.76, "r2scan_rvv10_gap_without_spin_orbit_coupling_eV": 1.47, "spin_orbit_coupling_included": true, "bare_ionisation_energy_eV": 5.7, "bare_electron_affinity_eV": 3.94}, "film": {"formula": "ZnS", "space_group": "F-43m", "lattice_lengths_A": [5.37, 5.37, 5.37], "face": "(110)", "cells_in_the_ending": 1, "outer_planes_before_relaxing": "ZnS, ZnS at 1.9 Å", "on_the_relaxed_bare_face": "each element's outermost atom lies at a depth of 0.0 Å for S and 0.5 Å for Zn", "note": "The lattice lengths are the unstrained crystal's, and the bare levels the strained film's.", "hse06_gap_eV": 3.4, "r2scan_rvv10_gap_without_spin_orbit_coupling_eV": 2.7, "spin_orbit_coupling_included": true, "bare_ionisation_energy_eV": 6.76, "bare_electron_affinity_eV": 3.35}, "fit": "6 cells of ZnS(110) on 2 of MgSiAs₂(100), with [001] along [001], in 125.9 Å² and 248 atoms; the film is strained by +3.6% and −0.7% in the plane and −0.5% along its normal", "values": {"valence_offset_eV": -1.12, "conduction_offset_eV": 0.53, "work_of_separation_J_per_m2": 0.57, "shortest_distance_across_A": 2.28, "interface_dipole_eV": -0.06, "alignment": "straddling (type I), with the lower conduction edge in MgSiAs₂ and the higher valence edge in MgSiAs₂"}, "standard_errors": {}, "definitions": {"valence_offset_eV": "The film's valence edge less the substrate's.", "conduction_offset_eV": "The film's conduction edge less the substrate's.", "work_of_separation_J_per_m2": "The energy to part the interface into two relaxed slabs, with the film still strained.", "shortest_distance_across_A": "The shortest distance between an atom of the substrate and one of the film.", "interface_dipole_eV": "How far joining raises the film's levels against the substrate's, from where a common vacuum level puts them."}, "search": ["the learned potential PET-MAD, with D3's dispersion, relaxed 32 placings of 2 pairs of endings, and has a work of separation of 0.55 J/m² for this one", "MgSiAs₂ ends, before relaxing and in one cell of its face, in As₂, Mg₂Si₂ at 1.5 Å, As₃ at 2.9 Å (the cut goes through a plane of As₄, and leaves it partly filled, with As₂)", "ZnS ends, before relaxing and in one cell of its face, in ZnS, ZnS at 1.9 Å"], "other_endings": ["in the same DFT with MgSiAs₂ ending in MgSi, As₃ at 1.4 Å, As at 1.7 Å, Mg₂Si₂ at 3.0 Å (the cut goes through a plane of Mg₂Si₂, and leaves it partly filled, with MgSi), which ranks 0.06 J/m² behind: valence offset −0.75 eV, conduction offset +0.90 eV, dipole +0.69 eV and work of separation 0.61 J/m², with a bare ionisation energy of 5.32 eV for MgSiAs₂ and S–Si nearest across (its joined cell's furthest atom, of Zn, moved 2.13 Å; less sure, for next to no gap in the joined cell, a rearranged joined cell, a rearranged bare slab and the start of a reaction or of mixing)"], "bonding": "shortest distance across 2.28 Å (S–As, the film's atom first); contacts within 1.17 times their covalent radii and 0.7 Å of both atoms' shortest: S–As 1.6 per nm² at 2.28–2.31 Å, Zn–As 3.2 per nm² at 2.35–2.58 Å, S–Mg 3.2 per nm² at 2.42–2.73 Å, Zn–Si 1.6 per nm² at 2.45–2.50 Å, Zn–Mg 0.8 per nm² at 2.94 Å", "structure": {"cell_A": [[0.0, 10.67, 0.0], [-11.802, 0.0, 0.0], [0.0, 0.0, 56.0]], "symbols": "As As Mg Mg Si Si As As As As Mg Mg Si Si As As As As Mg Mg Si Si As As As As Mg Mg Si Si As As As As Mg Mg Si Si As As As As Mg Mg Si Si As As As As Mg Mg Si Si As As As As Mg Mg Si Si As As As As Mg Mg Si Si As As As As Mg Mg Si Si As As As As Mg Mg Si Si As As As As Mg Mg Si Si As As As As Mg Mg Si Si As As As As Mg Mg Si Si As As As As Mg Mg Si Si As As As As Mg Mg Si Si As As Zn S Zn S Zn S Zn S Zn S Zn S Zn S Zn S Zn S Zn S Zn S Zn S Zn S Zn S Zn S Zn S Zn S Zn S Zn S Zn S Zn S Zn S Zn S Zn S Zn S Zn S Zn S Zn S Zn S Zn S Zn S Zn S Zn S Zn S Zn S Zn S Zn S Zn S Zn S Zn S Zn S Zn S Zn S Zn S Zn S Zn S Zn S Zn S Zn S Zn S Zn S Zn S Zn S Zn S Zn S Zn S Zn S Zn S Zn S Zn S", "substrate_atoms": 128, "positions_from_the_learned_potential_A": [[-4.12, 7.58, 7.08], [-2.13, 9.16, 7.33], [-3.34, 5.86, 8.84], [-5.3, 1.8, 9.02], [-3.35, 0.05, 8.7], [-5.92, 8.21, 8.64], [-4.65, 9.43, 10.21], [-1.78, 1.33, 9.99], [-1.18, 6.59, 9.98], [-4.44, 3.97, 10.27], [-6.08, 0.16, 11.73], [-2.9, 7.98, 11.56], [-5.91, 5.32, 11.58], [-2.92, 2.68, 11.56], [-1.48, 4.0, 12.85], [-4.64, 6.67, 13.07], [-4.21, 1.33, 13.07], [-1.48, 9.34, 13.28], [-2.95, 5.33, 14.54], [-5.9, 2.67, 14.54], [-2.95, 0.0, 14.54], [-5.9, 8.0, 14.54], [-4.43, 9.34, 15.8], [-1.69, 1.33, 16.02], [-1.26, 6.67, 16.02], [-4.43, 4.0, 16.23], [-5.9, 0.0, 17.49], [-2.95, 8.0, 17.49], [-5.9, 5.33, 17.49], [-2.95, 2.67, 17.49], [-1.48, 4.0, 18.75], [-4.64, 6.67, 18.97], [-4.21, 1.33, 18.97], [-1.48, 9.34, 19.18], [-2.95, 5.33, 20.44], [-5.9, 2.67, 20.44], [-2.95, 0.0, 20.44], [-5.9, 8.0, 20.44], [-4.43, 9.34, 21.7], [-1.69, 1.33, 21.92], [-1.26, 6.67, 21.92], [-4.43, 4.0, 22.13], [-5.9, 0.0, 23.39], [-2.95, 8.0, 23.39], [-5.9, 5.33, 23.39], [-2.95, 2.67, 23.39], [-1.48, 4.0, 24.65], [-4.64, 6.67, 24.87], [-4.21, 1.33, 24.87], [-1.42, 9.23, 25.03], [-2.88, 5.44, 26.38], [-5.87, 2.69, 26.31], [-2.94, 10.56, 26.2], [-5.93, 7.95, 26.34], [-4.48, 9.33, 27.51], [-1.61, 1.34, 27.42], [-1.34, 6.82, 28.02], [-4.41, 4.06, 27.94], [-5.92, 10.49, 29.38], [-2.75, 8.76, 29.36], [-5.59, 5.53, 29.4], [-3.04, 2.4, 28.89], [-1.39, 3.38, 30.27], [-3.65, 0.65, 30.23], [-10.02, 7.58, 7.08], [-8.03, 9.16, 7.33], [-9.24, 5.86, 8.84], [-11.2, 1.8, 9.02], [-9.25, 0.05, 8.7], [-0.02, 8.21, 8.64], [-10.55, 9.43, 10.21], [-7.68, 1.33, 9.99], [-7.08, 6.59, 9.98], [-10.34, 3.97, 10.27], [-0.18, 0.16, 11.73], [-8.81, 7.98, 11.56], [-0.01, 5.32, 11.58], [-8.82, 2.68, 11.56], [-7.38, 4.0, 12.85], [-10.54, 6.67, 13.07], [-10.11, 1.33, 13.07], [-7.38, 9.34, 13.28], [-8.85, 5.33, 14.54], [0.0, 2.67, 14.54], [-8.85, 0.0, 14.54], [0.0, 8.0, 14.54], [-10.33, 9.34, 15.8], [-7.59, 1.33, 16.02], [-7.16, 6.67, 16.02], [-10.33, 4.0, 16.23], [0.0, 0.0, 17.49], [-8.85, 8.0, 17.49], [0.0, 5.33, 17.49], [-8.85, 2.67, 17.49], [-7.38, 4.0, 18.75], [-10.54, 6.67, 18.97], [-10.11, 1.33, 18.97], [-7.38, 9.34, 19.18], [-8.85, 5.33, 20.44], [0.0, 2.67, 20.44], [-8.85, 0.0, 20.44], [0.0, 8.0, 20.44], [-10.33, 9.34, 21.7], [-7.59, 1.33, 21.92], [-7.16, 6.67, 21.92], [-10.33, 4.0, 22.13], [0.0, 0.0, 23.39], [-8.85, 8.0, 23.39], [0.0, 5.33, 23.39], [-8.85, 2.67, 23.39], [-7.38, 4.0, 24.65], [-10.54, 6.67, 24.87], [-10.11, 1.33, 24.87], [-7.36, 9.31, 25.05], [-8.75, 5.51, 26.48], [-11.65, 2.87, 26.26], [-8.81, 10.64, 26.32], [-0.01, 7.91, 26.39], [-10.26, 9.22, 27.58], [-7.48, 1.31, 27.79], [-7.13, 6.92, 28.11], [-10.39, 4.19, 28.15], [-11.56, 0.36, 28.83], [-8.81, 9.02, 29.8], [-0.15, 5.41, 29.61], [-8.82, 2.73, 29.16], [-7.52, 4.5, 30.4], [-9.63, 0.88, 30.4], [-2.53, 4.99, 48.39], [-4.5, 5.99, 48.92], [-0.56, 1.94, 47.01], [-2.53, 3.24, 46.93], [-2.53, 4.61, 45.03], [-0.56, 5.92, 45.07], [-4.5, 7.27, 43.16], [-2.53, 3.24, 43.16], [-2.53, 4.61, 41.27], [-4.5, 5.9, 41.27], [-0.56, 1.94, 39.38], [-2.53, 3.24, 39.38], [-2.53, 4.61, 37.49], [-0.56, 5.9, 37.49], [-0.57, 1.84, 35.51], [-2.52, 3.2, 35.59], [-2.5, 4.77, 33.9], [-0.54, 5.98, 33.81], [-11.64, 1.88, 31.64], [-3.0, 4.06, 31.74], [-2.53, 10.33, 48.39], [-4.5, 0.65, 48.92], [-0.56, 7.28, 47.01], [-2.53, 8.57, 46.93], [-2.53, 9.95, 45.03], [-0.56, 0.59, 45.07], [-4.5, 1.94, 43.16], [-2.53, 8.57, 43.16], [-2.53, 9.94, 41.27], [-4.5, 0.57, 41.27], [-0.56, 7.27, 39.38], [-2.53, 8.57, 39.38], [-2.53, 9.94, 37.49], [-0.56, 0.57, 37.49], [-0.59, 7.35, 35.67], [-2.54, 8.64, 35.53], [-2.54, 9.77, 33.43], [-0.58, 0.54, 33.47], [-0.33, 6.83, 31.62], [-2.48, 8.04, 31.66], [-6.47, 4.99, 48.39], [-8.43, 5.99, 48.92], [-4.5, 1.94, 47.01], [-6.46, 3.24, 46.93], [-6.46, 4.61, 45.03], [-4.5, 5.92, 45.07], [-8.43, 7.27, 43.16], [-6.46, 3.24, 43.16], [-6.46, 4.61, 41.27], [-8.43, 5.9, 41.27], [-4.5, 1.94, 39.38], [-6.46, 3.24, 39.38], [-6.46, 4.61, 37.49], [-4.5, 5.9, 37.49], [-4.47, 1.88, 35.61], [-6.44, 3.18, 35.65], [-6.42, 4.62, 33.85], [-4.56, 5.97, 33.7], [-4.38, 2.09, 31.94], [-6.57, 3.14, 32.0], [-6.47, 10.33, 48.39], [-8.43, 0.65, 48.92], [-4.5, 7.28, 47.01], [-6.46, 8.57, 46.93], [-6.46, 9.95, 45.03], [-4.5, 0.59, 45.07], [-8.43, 1.94, 43.16], [-6.46, 8.57, 43.16], [-6.46, 9.94, 41.27], [-8.43, 0.57, 41.27], [-4.5, 7.27, 39.38], [-6.46, 8.57, 39.38], [-6.46, 9.94, 37.49], [-4.5, 0.57, 37.49], [-4.51, 7.33, 35.61], [-6.44, 8.65, 35.52], [-6.47, 9.96, 33.52], [-4.47, 0.54, 33.7], [-4.24, 6.36, 31.33], [-6.69, 8.84, 31.4], [-10.4, 4.99, 48.39], [-0.56, 5.99, 48.92], [-8.43, 1.94, 47.01], [-10.4, 3.24, 46.93], [-10.4, 4.61, 45.03], [-8.43, 5.92, 45.07], [-0.56, 7.27, 43.16], [-10.4, 3.24, 43.16], [-10.4, 4.61, 41.27], [-0.56, 5.9, 41.27], [-8.43, 1.94, 39.38], [-10.4, 3.24, 39.38], [-10.4, 4.61, 37.49], [-8.43, 5.9, 37.49], [-8.43, 1.94, 35.67], [-10.42, 3.18, 35.68], [-10.41, 4.73, 33.99], [-8.34, 5.93, 33.89], [-8.67, 2.08, 32.32], [-10.26, 3.67, 32.04], [-10.4, 10.33, 48.39], [-0.56, 0.65, 48.92], [-8.43, 7.28, 47.01], [-10.4, 8.57, 46.93], [-10.4, 9.95, 45.03], [-8.43, 0.59, 45.07], [-0.56, 1.94, 43.16], [-10.4, 8.57, 43.16], [-10.4, 9.94, 41.27], [-0.56, 0.57, 41.27], [-8.43, 7.27, 39.38], [-10.4, 8.57, 39.38], [-10.4, 9.94, 37.49], [-8.43, 0.57, 37.49], [-8.39, 7.38, 35.71], [-10.41, 8.59, 35.59], [-10.45, 9.85, 33.61], [-8.47, 0.46, 33.88], [-8.3, 7.36, 32.18], [-10.33, 8.38, 31.71]], "relaxed_positions_A": [[-4.12, 7.58, 7.08], [-2.13, 9.16, 7.33], [-3.34, 5.86, 8.84], [-5.3, 1.8, 9.02], [-3.35, 0.05, 8.7], [-5.92, 8.21, 8.64], [-4.65, 9.43, 10.21], [-1.78, 1.33, 9.99], [-1.18, 6.59, 9.98], [-4.44, 3.97, 10.27], [-6.08, 0.16, 11.73], [-2.9, 7.98, 11.56], [-5.91, 5.32, 11.58], [-2.92, 2.68, 11.56], [-1.48, 4.0, 12.85], [-4.64, 6.67, 13.07], [-4.21, 1.33, 13.07], [-1.48, 9.34, 13.28], [-2.95, 5.33, 14.54], [-5.9, 2.67, 14.54], [-2.95, 0.0, 14.54], [-5.9, 8.0, 14.54], [-4.43, 9.34, 15.8], [-1.69, 1.33, 16.02], [-1.26, 6.67, 16.02], [-4.43, 4.0, 16.23], [-5.9, 0.0, 17.49], [-2.95, 8.0, 17.49], [-5.9, 5.33, 17.49], [-2.95, 2.67, 17.49], [-1.48, 4.0, 18.75], [-4.64, 6.67, 18.97], [-4.21, 1.33, 18.97], [-1.48, 9.34, 19.18], [-2.95, 5.33, 20.44], [-5.9, 2.67, 20.44], [-2.95, 0.0, 20.44], [-5.9, 8.0, 20.44], [-4.43, 9.34, 21.7], [-1.69, 1.33, 21.92], [-1.26, 6.67, 21.92], [-4.43, 4.0, 22.13], [-5.9, 0.0, 23.39], [-2.95, 8.0, 23.39], [-5.9, 5.33, 23.39], [-2.95, 2.67, 23.39], [-1.48, 4.0, 24.65], [-4.64, 6.67, 24.87], [-4.21, 1.33, 24.87], [-1.42, 9.23, 25.03], [-2.88, 5.44, 26.37], [-5.86, 2.7, 26.31], [-2.93, 10.57, 26.2], [-5.92, 7.97, 26.35], [-4.47, 9.35, 27.52], [-1.59, 1.35, 27.41], [-1.35, 6.82, 28.0], [-4.41, 4.06, 27.94], [-5.9, 10.51, 29.4], [-2.74, 8.75, 29.37], [-5.57, 5.54, 29.41], [-3.03, 2.4, 28.89], [-1.39, 3.38, 30.27], [-3.61, 0.65, 30.25], [-10.02, 7.58, 7.08], [-8.03, 9.16, 7.33], [-9.24, 5.86, 8.84], [-11.2, 1.8, 9.02], [-9.25, 0.05, 8.7], [-0.02, 8.21, 8.64], [-10.55, 9.43, 10.21], [-7.68, 1.33, 9.99], [-7.08, 6.59, 9.98], [-10.34, 3.97, 10.27], [-0.18, 0.16, 11.73], [-8.81, 7.98, 11.56], [-0.01, 5.32, 11.58], [-8.82, 2.68, 11.56], [-7.38, 4.0, 12.85], [-10.54, 6.67, 13.07], [-10.11, 1.33, 13.07], [-7.38, 9.34, 13.28], [-8.85, 5.33, 14.54], [0.0, 2.67, 14.54], [-8.85, 0.0, 14.54], [0.0, 8.0, 14.54], [-10.33, 9.34, 15.8], [-7.59, 1.33, 16.02], [-7.16, 6.67, 16.02], [-10.33, 4.0, 16.23], [0.0, 0.0, 17.49], [-8.85, 8.0, 17.49], [0.0, 5.33, 17.49], [-8.85, 2.67, 17.49], [-7.38, 4.0, 18.75], [-10.54, 6.67, 18.97], [-10.11, 1.33, 18.97], [-7.38, 9.34, 19.18], [-8.85, 5.33, 20.44], [0.0, 2.67, 20.44], [-8.85, 0.0, 20.44], [0.0, 8.0, 20.44], [-10.33, 9.34, 21.7], [-7.59, 1.33, 21.92], [-7.16, 6.67, 21.92], [-10.33, 4.0, 22.13], [0.0, 0.0, 23.39], [-8.85, 8.0, 23.39], [0.0, 5.33, 23.39], [-8.85, 2.67, 23.39], [-7.38, 4.0, 24.65], [-10.54, 6.67, 24.87], [-10.11, 1.33, 24.87], [-7.37, 9.31, 25.07], [-8.74, 5.52, 26.48], [-11.63, 2.88, 26.26], [-8.82, 10.65, 26.34], [-0.01, 7.92, 26.39], [-10.27, 9.23, 27.6], [-7.48, 1.32, 27.79], [-7.11, 6.94, 28.12], [-10.39, 4.22, 28.15], [-11.59, 0.34, 28.89], [-8.78, 8.99, 29.79], [-0.15, 5.42, 29.6], [-8.84, 2.74, 29.16], [-7.52, 4.51, 30.39], [-9.61, 0.87, 30.39], [-2.53, 4.99, 48.4], [-4.49, 5.99, 48.93], [-0.56, 1.94, 47.02], [-2.53, 3.24, 46.94], [-2.52, 4.61, 45.03], [-0.56, 5.92, 45.08], [-4.49, 7.27, 43.17], [-2.53, 3.24, 43.17], [-2.53, 4.6, 41.28], [-4.49, 5.9, 41.28], [-0.56, 1.94, 39.39], [-2.53, 3.24, 39.39], [-2.53, 4.6, 37.5], [-0.56, 5.9, 37.5], [-0.57, 1.83, 35.5], [-2.51, 3.2, 35.6], [-2.51, 4.76, 33.89], [-0.54, 5.97, 33.81], [-11.63, 1.88, 31.64], [-3.01, 4.06, 31.73], [-2.53, 10.32, 48.4], [-4.49, 0.65, 48.93], [-0.56, 7.28, 47.02], [-2.53, 8.57, 46.94], [-2.52, 9.95, 45.03], [-0.56, 0.59, 45.08], [-4.49, 1.94, 43.17], [-2.53, 8.57, 43.17], [-2.53, 9.94, 41.28], [-4.49, 0.57, 41.28], [-0.56, 7.27, 39.39], [-2.53, 8.57, 39.39], [-2.53, 9.94, 37.5], [-0.56, 0.57, 37.5], [-0.59, 7.35, 35.66], [-2.54, 8.64, 35.54], [-2.54, 9.77, 33.42], [-0.57, 0.53, 33.48], [-0.3, 6.82, 31.6], [-2.46, 8.05, 31.66], [-6.46, 4.99, 48.4], [-8.43, 5.99, 48.93], [-4.49, 1.94, 47.02], [-6.46, 3.24, 46.94], [-6.46, 4.61, 45.03], [-4.49, 5.92, 45.08], [-8.43, 7.27, 43.17], [-6.46, 3.24, 43.17], [-6.46, 4.6, 41.28], [-8.43, 5.9, 41.28], [-4.49, 1.94, 39.39], [-6.46, 3.24, 39.39], [-6.46, 4.6, 37.5], [-4.49, 5.9, 37.5], [-4.47, 1.88, 35.6], [-6.44, 3.18, 35.66], [-6.42, 4.62, 33.87], [-4.57, 5.97, 33.72], [-4.4, 2.09, 31.94], [-6.57, 3.16, 32.01], [-6.46, 10.32, 48.4], [-8.43, 0.65, 48.93], [-4.49, 7.28, 47.02], [-6.46, 8.57, 46.94], [-6.46, 9.95, 45.03], [-4.49, 0.59, 45.08], [-8.43, 1.94, 43.17], [-6.46, 8.57, 43.17], [-6.46, 9.94, 41.28], [-8.43, 0.57, 41.28], [-4.49, 7.27, 39.39], [-6.46, 8.57, 39.39], [-6.46, 9.94, 37.5], [-4.49, 0.57, 37.5], [-4.5, 7.34, 35.61], [-6.44, 8.65, 35.55], [-6.47, 9.95, 33.52], [-4.47, 0.53, 33.71], [-4.24, 6.39, 31.35], [-6.67, 8.84, 31.41], [-10.4, 4.99, 48.4], [-0.56, 5.99, 48.93], [-8.43, 1.94, 47.02], [-10.39, 3.24, 46.94], [-10.39, 4.61, 45.03], [-8.43, 5.92, 45.08], [-0.56, 7.27, 43.17], [-10.39, 3.24, 43.17], [-10.39, 4.6, 41.28], [-0.56, 5.9, 41.28], [-8.43, 1.94, 39.39], [-10.39, 3.24, 39.39], [-10.39, 4.6, 37.5], [-8.43, 5.9, 37.5], [-8.43, 1.94, 35.67], [-10.41, 3.18, 35.69], [-10.41, 4.73, 33.98], [-8.35, 5.93, 33.91], [-8.65, 2.07, 32.33], [-10.25, 3.66, 32.04], [-10.4, 10.32, 48.4], [-0.56, 0.65, 48.93], [-8.43, 7.28, 47.02], [-10.39, 8.57, 46.94], [-10.39, 9.95, 45.03], [-8.43, 0.59, 45.08], [-0.56, 1.94, 43.17], [-10.39, 8.57, 43.17], [-10.39, 9.94, 41.28], [-0.56, 0.57, 41.28], [-8.43, 7.27, 39.39], [-10.39, 8.57, 39.39], [-10.39, 9.94, 37.5], [-8.43, 0.57, 37.5], [-8.39, 7.38, 35.71], [-10.41, 8.59, 35.61], [-10.44, 9.84, 33.61], [-8.47, 0.45, 33.9], [-8.29, 7.35, 32.17], [-10.32, 8.38, 31.72]], "largest_force_eV_per_A": 0.027}, "notes_on_the_results": {"known_limit": "Our DFT code often warns that a k-mesh, which is shifted off Γ, lacks the crystal's symmetry. For 107 bulk crystals with that warning, the HSE06 gaps were within 0.1 eV of VASP's. Its effect on the slabs is untested. ", "warnings": ["MgSiAs₂'s bare levels, and so the dipole, are those of its partly filled plane, and may be far from a real surface's. So may the line-up, where the crystals hardly bond.", "Alone, the slab of MgSiAs₂ has rearranged, moving an atom of Mg by 2.0 Å. Its bare levels are that slab's, and the work is measured against it."]}, "run_times": ["structure search with the learned potential PET-MAD and D3 (248 atoms): 483 s on 16 vCPUs (AMD EPYC).", "r²SCAN+rVV10 potentials and edges of a bulk crystal in our DFT code, 2 runs (2 to 8 atoms): 4 to 14 s each on 16 vCPUs (AMD EPYC, Intel Xeon).", "HSE06 band edges of a bulk crystal in our DFT code, 2 runs (2 to 8 atoms): 9 to 16 s each on 16 vCPUs (AMD EPYC, Intel Xeon).", "r²SCAN+rVV10 relaxation of a slab in our DFT code, 5 runs (120 to 248 atoms): 71 to 1,044 s each on 16 vCPUs (AMD EPYC, Intel Xeon).", "r²SCAN+rVV10 single point of a slab in our DFT code, 5 runs (120 to 248 atoms): 83 to 477 s each on 16 vCPUs (AMD EPYC, Intel Xeon)."]}